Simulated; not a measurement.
{"formula": "FrCeAuTe3", "space_group": "Cmcm", "property": "Bader charges", "method": {"name": "r²SCAN+rVV10, with Bader's analysis of the density", "program": "our DFT code", "known_error": "In our tests on over 100 crystals, our DFT code's and VASP's mean charges of an element differed by 0.01 e in the median, and by about 0.3 e at most, in perchlorates, where our DFT code's match a calculation with all the electrons."}, "notes": ["Sites are numbered by element in the order of the structure's list, and are given only where an element's atoms differ by 0.05 e or more.", "A Bader charge is not an oxidation state: in a salt it's usually smaller, and in an alloy it also counts how the atoms share the space.", "Our own script averages the atoms' charges, and gives any maximum of the density on a bond between two like atoms of a non-metal or metalloid to those atoms.", "The values leave out spin–orbit coupling.", "The remaining notes are on the crystal's structure and ground state.", "Nearly all the compounds of Fr from which the hull is built are copies of like elements' compounds, so a missing competing phase is likelier than usual.", "r²SCAN leaves the 4f electron of trivalent Ce at the Fermi level, which can make an insulator a metal. A partly filled 4f shell has several states in r²SCAN, and a calculation can end in one that is up to 0.1 eV per atom above the lowest.", "Without spin–orbit coupling, a narrow gap in r²SCAN+rVV10 of a compound of Sb, Te, Hg or Tl can be too wide as well as too narrow.", "With spin–orbit coupling a gap in r²SCAN+rVV10 is usually too narrow, so it needn't be nearer the real one than the gap without."], "caution": "The crystal's structure or ground state is in some doubt; see the notes after the results.", "values": {"mean_charges_e": {"Fr": 0.78, "Ce": 1.68, "Au": -0.39, "Te": -0.69}, "charges_of_unlike_sites_e": {"Te1": -0.57, "Te2": -0.75}, "mean_basin_volumes_Å3": {"Fr": 42.5, "Ce": 20.8, "Au": 26.7, "Te": 42.4}}, "structure": {"cell": {"a": 4.436, "b": 17.082, "c": 11.468}, "sites": [["Fr", "4c", 0, 0.2519, 0.25], ["Ce", "4a", 0, 0, 0], ["Au", "4c", 0, 0.5373, 0.25], ["Te", "4c", 0, 0.9371, 0.25], ["Te", "8f", 0, 0.3771, 0.5481]], "relaxed_in": "r²SCAN+rVV10", "starting_structure": "a guess, made by putting other elements into another crystal's structure, with its cell estimated from like compounds, by learned potentials and a fit to DFT's volumes"}, "ground_state": {"method": "r²SCAN+rVV10", "program": "our DFT code", "energy_above_hull_meV_per_atom": 5, "magnetic_order": "none"}, "notes_on_the_results": {"notes": ["The remaining notes are on the crystal's structure and ground state.", "Its Ce comes out tetravalent, with no moment, which is doubtful in a compound without N, O, F or Cl: in our tests Ce was trivalent in all 30 such compounds that had a gap and a measured structure, though most of their formulas ask for that. So the real crystal, if it exists, may have moments on Ce, and then a narrower gap or none, whatever the method's usual error."]}, "run_times": {"this_property": ["Our DFT code, r²SCAN+rVV10 single point with Bader charges (12 atoms, 120 k-points): 3.2 min on 4 vCPUs (Intel Xeon)."]}}